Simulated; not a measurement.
{"property": "segregation of a dopant, solute or vacancy to a planar fault", "host": "TaSi2", "host_structure": "C40", "fault": "stacking fault on (0 0 0 1), with a shift of 1/6[2 -1 -1 0]", "guest": "Se on a site of Si", "series": ["Guests on sites of Si at the stacking fault on (0 0 0 1), with a shift of 1/6[2 -1 -1 0] in C40 TaSi2"], "definition": "A segregation energy is that of the cell with the guest at a site, less that with it at the reference, 12.1 Å from the fault's middle. A negative one means that the fault binds the guest.", "method": "r²SCAN, with plane waves and PAW, in a fixed periodic cell of 144 sites, in which the faults lie 26 Å apart and the guest 9.6 Å from its images. The learned potential PET-MAD, which knows no charge, relaxed 15 starts, with the guest or its neighbours pushed off each site. r²SCAN relaxed every atom, from each ideal site, keeping each start's symmetry. The plane waves faded out smoothly about a cutoff of 450 eV, with Gaussian smearing of 0.2 eV, and energies are taken to zero width. It was relaxed on 3×3×1 k-points, and its energy is on 8×8×2. The DFT code's search for lower electronic states ran on each final structure, on the coarser mesh, and included magnetic ones. PBEsol and RPBE repeated the main sites as single points on r²SCAN's structures, at 300 and 300 eV. The structures were scaled by 0.998 for PBEsol and 1.011 for RPBE, which brings the pure host to that functional's own volume. There is no spin–orbit coupling, and no vibration or temperature. Neighbours are listed out to 3.11 Å, or to 1.22 times the nearest one's distance if that is more.", "known_errors": "These segregation energies haven't been checked against measurements. Wider or longer cells, or denser k-meshes, moved the energies of ten substitutional solutes in nonmagnetic elemental metals by 0.005 eV (5%) on average, and at most by 0.02. Larger cells weren't tried in compounds. A search with three times the starts and no symmetry changed one of 13 cases drawn at random, none of them an interstitial, by over 0.01 eV. That was Ni in TiN, by 0.06, which can leave its site in several directions. A metal's expansion is an estimate, corrected by the finer mesh's stress and a guessed stiffness, and can differ by 0.05 Å from its relaxed structure's.", "segregation_energy_on_the_site_nearest_the_fault's_middle_eV": {"r2SCAN": -0.291, "PBEsol": -0.257, "RPBE": -0.264}, "agreement": "The methods agree on the sign. They span 0.034, or 13% of their mean size.", "lowest_site_near_the_fault": {"height_ang": 1.13, "segregation_energy_eV": {"r2SCAN": -0.589, "PBEsol": -0.54, "RPBE": -0.563}}, "sites": [{"height_ang": -1.11, "segregation_energy_eV": {"r2SCAN": -0.291, "PBEsol": -0.257, "RPBE": -0.264}, "r2SCAN": {"without_the_guest": {"neighbours_ang": "2 Si at 2.553, 1 Si at 2.600, 1 Ta at 2.623, 1 Ta at 2.635, 1 Ta at 2.698, 1 Ta at 2.718, 1 Si at 2.848, 1 Ta at 2.861, 1 Si at 2.885", "bader_charge_e": -0.46}, "neighbours_ang": "1 Ta at 2.600, 1 Ta at 2.636, 1 Si at 2.649, 1 Ta at 2.670, 1 Si at 2.674, 1 Ta at 2.711, 1 Si at 2.742, 1 Ta at 2.875, 1 Si at 2.925, 1 Si at 2.964", "move_off_the_site_ang": 0.04, "bader_charge_e": -0.9, "segregation_on_the_coarser_mesh_eV": -0.292}}, {"height_ang": 1.13, "segregation_energy_eV": {"r2SCAN": -0.589, "PBEsol": -0.54, "RPBE": -0.563}, "r2SCAN": {"without_the_guest": {"neighbours_ang": "2 Si at 2.601, 1 Ta at 2.662, 1 Ta at 2.677, 1 Si at 2.707, 2 Ta at 2.745, 2 Si at 2.784, 1 Ta at 2.783", "bader_charge_e": -0.48}, "neighbours_ang": "1 Ta at 2.636, 1 Ta at 2.659, 1 Ta at 2.698, 1 Ta at 2.751, 2 Si at 2.753, 1 Ta at 2.768, 1 Si at 2.822, 1 Si at 2.844, 1 Si at 2.907", "move_off_the_site_ang": 0.04, "bader_charge_e": -0.88, "segregation_on_the_coarser_mesh_eV": -0.581}}, {"height_ang": -3.31, "segregation_energy_eV": {"r2SCAN": -0.101}, "r2SCAN": {"without_the_guest": {"neighbours_ang": "1 Si at 2.538, 1 Si at 2.553, 1 Si at 2.574, 1 Ta at 2.582, 1 Ta at 2.606, 2 Ta at 2.713, 1 Ta at 2.849, 1 Si at 2.850, 1 Si at 2.858", "bader_charge_e": -0.48}, "neighbours_ang": "1 Ta at 2.574, 1 Ta at 2.604, 1 Si at 2.641, 1 Ta at 2.673, 1 Si at 2.685, 1 Ta at 2.694, 1 Si at 2.696, 1 Ta at 2.905, 1 Si at 2.941, 1 Si at 2.949, 1 Si at 3.137", "move_off_the_site_ang": 0.05, "bader_charge_e": -0.92, "segregation_on_the_coarser_mesh_eV": -0.109}}, {"height_ang": -12.06, "segregation_energy_eV": {"r2SCAN": 0.002}, "r2SCAN": {"without_the_guest": {"neighbours_ang": "2 Si at 2.549, 2 Ta at 2.604, 1 Si at 2.622, 2 Ta at 2.724, 1 Ta at 2.825, 2 Si at 2.828", "bader_charge_e": -0.47}, "neighbours_ang": "2 Ta at 2.599, 2 Si at 2.698, 2 Ta at 2.704, 1 Si at 2.720, 1 Ta at 2.855, 2 Si at 2.910, 2 Si at 3.159", "move_off_the_site_ang": 0.02, "bader_charge_e": -0.9, "segregation_on_the_coarser_mesh_eV": 0.006}}, {"height_ang": 12.11, "role": "the reference", "stands_at_eV": 0.0, "r2SCAN": {"without_the_guest": {"neighbours_ang": "2 Si at 2.550, 2 Ta at 2.604, 1 Si at 2.623, 2 Ta at 2.724, 1 Ta at 2.825, 2 Si at 2.827", "bader_charge_e": -0.47}, "neighbours_ang": "2 Ta at 2.598, 2 Si at 2.697, 2 Ta at 2.704, 1 Si at 2.720, 1 Ta at 2.853, 2 Si at 2.909, 2 Si at 3.159", "move_off_the_site_ang": 0.02, "bader_charge_e": -0.9}}], "change_in_the_fault's_energy_for_each_percent_of_those_sites_mJ_per_m2": {"about": "It's an estimate for dilute guests spread at random, with no segregation. One part sums the energies on the 3 atomic planes of Si nearest the fault, and is uncertain by about 0.2, from the reference alone. The other is from the fault's own stress, as each per cent changes the lattice by +0.051%, taken as alike along all axes.", "r2SCAN": -13.2, "its_parts": {"from_the_sites": -15.9, "from_the_lattice": 2.7}}, "relaxation_volume_at_the_reference_from_the_cell's_pressure_r2SCAN_ang3": 3.3, "clean_fault_r2SCAN": {"energy_mJ_per_m2": 368, "expansion_along_the_normal_ang": 0.12, "volume_for_each_site_ang3": 14.46}, "perfect_crystal_r2SCAN": {"space_group": "P6_222 (180)", "unstrained_cell_to_which_the_indices_refer": {"a_ang": 4.776, "b_ang": 4.776, "c_ang": 6.558, "alpha": 90.0, "beta": 90.0, "gamma": 120.0}, "bulk_modulus_at_fixed_shape_and_sites_GPa": 196}, "structures_r2SCAN": {"about": "The atoms are those nearest the guest, in Å from it, with z along the fault's normal.", "cell_ang": [[9.552, 0.0, 0.0], [-4.776, 8.273, 0.0], [-1.194, 2.068, 26.35]], "at_a_height_of_-1.11_ang": ["Se 0.000 0.000 0.000", "Ta 1.208 0.809 -2.156", "Ta -1.158 0.806 2.227", "Si 0.030 -2.649 0.022", "Ta -2.357 -1.252 -0.028", "Si -1.265 -0.498 -2.302", "Ta 2.405 -1.251 -0.024", "Si 1.266 -0.556 2.368", "Ta 0.016 2.875 -0.029", "Si -2.413 1.653 0.032", "Si 2.464 1.647 0.014", "Si -1.186 -1.979 2.274", "Si 1.222 -2.054 -2.186", "Si -1.186 2.104 -2.187", "Si 1.217 2.177 2.274", "Ta -1.181 -3.304 -2.167", "Ta 1.224 -3.306 2.240", "Si 3.600 -0.471 -2.176", "Ta -3.566 0.809 -2.168", "Si -3.559 -0.544 2.267", "Ta 3.601 0.806 2.244", "Si -1.167 3.592 2.267", "Si 1.209 3.668 -2.180", "Si -0.006 0.062 4.504", "Ta 0.018 -1.259 -4.374", "Si -0.033 1.476 -4.373", "Si -3.581 -2.043 -2.175", "Si 3.614 -1.965 2.272"], "at_the_reference": ["Se 0.000 0.000 0.000", "Ta 1.270 0.642 -2.172", "Ta 0.077 -1.420 2.174", "Si 0.015 1.398 2.307", "Si -1.203 -0.711 -2.308", "Ta -2.303 -1.416 -0.002", "Ta 0.076 2.703 0.002", "Si -2.355 1.362 0.000", "Ta 2.471 -1.426 0.000", "Si 0.147 -2.905 0.007", "Si 2.590 1.328 -0.006", "Si -2.268 -0.012 2.197", "Si -1.122 1.971 -2.198", "Si 2.541 -0.010 2.197", "Si 1.280 -2.195 -2.198", "Ta -3.503 0.631 -2.190", "Ta -2.299 2.720 2.193", "Ta -1.120 -3.483 -2.190", "Ta 2.455 2.712 2.192", "Si -2.369 -2.835 2.184", "Si 1.271 3.470 -2.185", "Si 2.410 -2.833 2.192", "Si 3.658 -0.670 -2.193", "Si -1.110 -0.672 4.378", "Si 0.030 1.295 -4.381", "Ta 1.279 0.644 4.390", "Ta 0.083 -1.429 -4.389", "Si 0.137 4.142 2.187"]}, "run_times": ["r²SCAN relaxation of the perfect crystal, in the DFT code (9 atoms): 55 s on 8 vCPUs (AMD EPYC).", "a search of a boundary's structures on the learned potential PET-MAD (36 atoms): 29 s on 16 vCPUs (AMD EPYC).", "r²SCAN relaxation of a fault, with single points of it and of the perfect crystal, in the DFT code (36 atoms): 494 s on 16 vCPUs (AMD EPYC).", "a search of a guest's sites and forms on the learned potential PET-MAD (144 atoms): 51 s on 16 vCPUs (AMD EPYC).", "r²SCAN runs of the wide cell without a guest, in the DFT code, 2 runs (144 atoms): 458 to 1,024 s each on 16 vCPUs (Intel Xeon).", "r²SCAN relaxation and single point of a guest at one site, in the DFT code, 5 runs (144 atoms): 809 to 2,830 s each on 32 vCPUs (AMD EPYC, Intel Xeon).", "PBEsol search for the perfect crystal's volume, in the DFT code (9 atoms): 19 s on 8 vCPUs (AMD EPYC).", "PBEsol single points on r²SCAN's structures, in the DFT code, 3 runs (144 atoms): 646 to 1,210 s each on 16 vCPUs (AMD EPYC, AMD EPYC 9755).", "RPBE search for the perfect crystal's volume, in the DFT code (9 atoms): 19 s on 8 vCPUs (AMD EPYC).", "RPBE single points on r²SCAN's structures, in the DFT code, 3 runs (144 atoms): 1,039 to 1,443 s each on 16 vCPUs (AMD EPYC 9755, Intel Xeon)."]}